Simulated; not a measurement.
{"formula": "CsNpO4", "space_group": "P2_1/c", "property": "Bader charges", "method": {"name": "r²SCAN, with Bader's analysis of the density", "program": "our DFT code", "known_error": "In our tests on over 100 crystals, our DFT code's and VASP's mean charges of an element differed by 0.01 e in the median, and by about 0.3 e at most, in perchlorates, where our DFT code's match a calculation with all the electrons."}, "notes": ["Sites are numbered by element in the order of the structure's list, and are given only where an element's atoms differ by 0.05 e or more.", "A Bader charge is not an oxidation state: in a salt it's usually smaller, and in an alloy it also counts how the atoms share the space.", "Our own script averages the atoms' charges, and gives any maximum of the density on a bond between two like atoms of a non-metal or metalloid to those atoms.", "The values leave out spin–orbit coupling.", "The remaining notes are on the crystal's structure and ground state.", "Where empty 5f levels set the gap, that in r²SCAN can be far narrower than a hybrid functional's, and we haven't tested it against measurement.", "With spin–orbit coupling a gap in r²SCAN is usually too narrow, so it needn't be nearer the real one than the gap without."], "structure": {"cell": {"a": 6.479, "b": 8.29, "c": 8.361, "beta": 91.09}, "sites": [["Cs", "4e", 0.4798, 0.2161, 0.2463], ["Np", "2a", 0, 0, 0], ["Np", "2c", 0, 0, 0.5], ["O", "4e", 0.0698, 0.5135, 0.2293], ["O", "4e", 0.0877, 0.2273, 0.0028], ["O", "4e", 0.2671, 0.5588, 0.5418], ["O", "4e", 0.2683, 0.5456, 0.955]], "relaxed_in": "r²SCAN", "starting_structure": "a guess, made by putting other elements into another crystal's structure, and relaxing or resizing it with learned potentials"}, "values": {"mean_charges_e": {"Cs": 0.91, "Np": 2.96, "O": -0.97}, "charges_of_unlike_sites_e": {"O1": -1.01, "O2": -1.02, "O3": -0.92, "O4": -0.92}, "mean_basin_volumes_Å3": {"Cs": 34.1, "Np": 13.8, "O": 16.1}}, "ground_state": {"method": "r²SCAN", "program": "our DFT code", "energy_above_hull_meV_per_atom": 0, "magnetic_order": "none"}, "run_times": {"this_property": ["Our DFT code, r²SCAN single point with Bader charges (24 atoms, 96 k-points): 46 s on 16 vCPUs (Intel Xeon)."]}}